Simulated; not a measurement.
{"formula": "Ra4SrH10", "space_group": "R-3m", "property": "Bader charges", "method": {"name": "r²SCAN, with Bader's analysis of the density", "program": "our DFT code", "known_error": "In our tests on over 100 crystals, our DFT code's and VASP's mean charges of an element differed by 0.01 e in the median, and by about 0.3 e at most, in perchlorates, where our DFT code's match a calculation with all the electrons."}, "notes": ["A Bader charge is not an oxidation state: in a salt it's usually smaller, and in an alloy it also counts how the atoms share the space.", "Our own script averages the atoms' charges, and gives any maximum of the density on a bond between two like atoms of a non-metal or metalloid to those atoms.", "The values leave out spin–orbit coupling.", "The remaining notes are on the crystal's structure and ground state.", "Nearly all the compounds of Ra from which the hull is built are copies of like elements' compounds, so a missing competing phase is likelier than usual.", "The gap in r²SCAN is typically 20 to 30% too narrow, by our tests."], "values": {"mean_charges_e": {"Ra": 1.5, "Sr": 1.56, "H": -0.75}, "mean_basin_volumes_Å3": {"Ra": 33.8, "Sr": 21.6, "H": 16.7}}, "structure": {"cell": {"a": 4.546, "c": 55.536}, "sites": [["Ra", "6c", 0, 0, 0.2011], ["Ra", "6c", 0, 0, 0.3964], ["Sr", "3a", 0, 0, 0], ["H", "6c", 0, 0, 0.0452], ["H", "6c", 0, 0, 0.15], ["H", "6c", 0, 0, 0.2525], ["H", "6c", 0, 0, 0.346], ["H", "6c", 0, 0, 0.4478]], "relaxed_in": "r²SCAN", "starting_structure": "a guess, made by putting other elements into another crystal's structure, with its cell estimated from like compounds, by learned potentials and a fit to DFT's volumes"}, "ground_state": {"method": "r²SCAN", "program": "our DFT code", "energy_above_hull_meV_per_atom": 49, "magnetic_order": "none"}, "notes_on_the_results": {"notes": ["The basins leave out 2% of the cell, where the density is under 0.001 electrons per bohr³."]}, "run_times": {"this_property": ["Our DFT code, r²SCAN single point with Bader charges (15 atoms, 128 k-points): 26 s on 4 vCPUs (Intel Xeon)."]}}